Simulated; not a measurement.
{"series": "Thermal ALD on Mo₅Si₃(110) from MoCl5", "what_changes": "the co-reactant", "about": "These values are gathered from the members' own records, and the series may have further members that aren't given here. A pair of members is compared in the methods that have both. The methods disagree on it if two put it in opposite orders, each by more than any stated margin, and it's otherwise too close to tell if one is within that margin. Signs are counted likewise. A percentage is null where the mean size is within the margin. Agreement between methods doesn't show that they're right.", "quantities": [{"quantity": "the width of the film's window of self-limited growth up to 400 °C, in K (25 for each temperature in it)", "methods_and_checks": ["Our own mean-field simulations of thermal ALD on one face of the film, every 25 °C from 50 to 650 °C, with rate constants from plane-wave DFT: rev-vdW-DF2's structures and vibrations, and each functional's single points. Doses are 10 Pa of the precursor for 2 s and 100 Pa of each co-reactant for 10 s. optB88-vdW is close kin to rev-vdW-DF2, and RPBE has no dispersion, which can give a molecule a false barrier to landing. The model has only the film's own surface and buries free carbon only where a quantity says so, so it can miss the decomposition that ends a real window. It assumes that by-products never return, so that an uphill cycle can run, that a dose of Si or B limits itself, and that just one layer of a compound film can react in a cycle, and mixes freely. It also assumes that H and a co-reactant's own species don't crowd the precursor's, though in DFT's layers they do. Many windows rest on that, so a note gives rev-vdW-DF2's value with shared crowding where it differs. Each cycle has its own list of steps, whose choice can change a carbon-bearing precursor's growth hundreds of times, and decide whether there is any. A full layer can jam, since a step's products need their whole size in it, which can give a false lack of growth. Growth can be very sensitive to those sizes: making one residue 7% smaller cut one cycle's a hundredfold, and giving fragments that differ only in H their own sizes, in place of one, moved some onsets by over 200 K, in several functionals alike. Growth counts as the film's where it's near its composition, the precursor doesn't go on depositing with its residues, and no one foreign solid stays favoured, with over one atom a nm² of its foreign elements on the face, through all the doses (in unlimited growth, the precursor's) of the last cycle, or of most of the last ones where they swing. One usually is after some dose, so a real film may be impure. Growth doesn't count as self-limited where a longer dose of the precursor, or of a co-reactant with Al or Zn, was found to raise the deposit steeply, to several layers. All four functionals put every checked deposition from a halide, a carbonyl or RuO4 too far uphill, by about half of its enthalpy's mean size, so a lack of growth, or etching, may be false even where they agree. This model missed our pass mark against published processes (70% of each outcome right, and temperatures within 50 K, better than guessing their median and 75% in order). So did an earlier version, whose cases guided its changes. It ran at its own doses, on flat faces, and is fitted to no case, but wasn't built blind to any. Growth counted, self-limited or not, at any temperature that the paper tried, unless one foreign solid stayed favoured. The figures are rev-vdW-DF2's. Its new cases are too few for a pass. Of 6 processes that grew the metal, it grew it in 3, but all of those are just old cases with one more dose. In 6 that grew an oxide or a nitride, it grew no metal, but nothing else either. For 7 precursors, its temperatures of decomposition were a mean 219 K from the published ones (42% of the absolute temperature; +162 K with its sign), or 120 K (23%; +40 K) if their carbon can become graphite, against 85 K for guessing their median. Many of the published ones are only upper bounds, and one is disputed. On the old cases, which are no test of the changes, it grew the metal in 19 of the 24 that did (RPBE in 4, and rev-vdW-DF2 in 2 if every adsorbate crowds every other), and wrongly in 3 of the 11 that didn't. It was off by 78 K (16%; +58 K) in 18 lowest reported temperatures of growth, against 47 K for guessing, and by 267 K (50%; +255 K) in 8 of decomposition, or 126 K (24%; +37 K) with graphite, against 86 K. Temperatures outside 50 to 650 °C count as those ends, and without graphite 9 of the 15 precursors didn't decompose below 650 °C. Most of the processes that grew the metal burn the ligands of Ru, Rh or Ir, and none confirms the model's growth from a chloride, or of a silicide or an aluminide. The model also missed our pass mark on published processes for Co, Cu, Ni, Pt, W and four nitrides, with no silicide or aluminide among them. They were listed beforehand, but the model was then changed after runs on closely related cycles, and a few weren't calculated. In rev-vdW-DF2 it grew the metal in 13 of 15 that did (7 if every adsorbate crowds every other, and 4 in RPBE), though two of those were only a Cu precursor's own decomposition. The count stayed at 13 until more of nitrogen's steps were added, which made it 14, but that came after these results had been seen, so the gain is no test. It grew the metal in just 2 of 12 more that had been set aside as poorer tests. It grew a conducting nitride in 2 of 10 that did, and only from 450 °C. Of 28 that gave an oxide, another nitride or nothing, it wrongly grew the conductor in 11 (4 with that crowding), and nothing in 14. With O₂ or O₃ as the only co-reactant, all 12 processes of Co, Cu, Ni and W really gave oxides, but it gave the metal in 7. It was off by a mean 122 K (23% of the absolute temperature; +89 K with its sign) in 11 lowest reported temperatures of growth, most of all on the nitrides, against 79 K for guessing their median. In 11 temperatures of decomposition, many only bounds and none on Cu or Ni, it was off by 264 K (51%; +264 K), or 135 K (26%; +84 K) with graphite, against 66 K. Those figures count as 650 °C the 2 that didn't grow below that, and the 7 that didn't decompose (1 with graphite)."], "members": [{"member": "Si2Cl6 and then H2", "note": "Up to 400 °C the film is etched as MoCl4 in only some functionals (400 °C in RPBE), so that may be their error. Near or below the simulated amounts of Cl*, DFT's layers rebuild the face or react, so their saturation is unsure, and a real face may go on reacting.", "rev-vdW-DF2": 0.0, "r²SCAN+rVV10": 0.0, "optB88-vdW": 0.0, "RPBE": 0.0}, {"member": "Si2H6", "note": "MoCl4 leaves as fast as its vapour pressure in the model allows at 50 to 75 °C in optB88-vdW. That rate is an upper bound, and the pressure can be several powers of ten off, so any etching, onset or end of growth there is unsure. In rev-vdW-DF2 at 200 to 400 °C a dose converts or removes nearly all of the main solid in the one layer within reach, so with a deeper reach it might go on.", "rev-vdW-DF2": 0.0, "r²SCAN+rVV10": 0.0, "optB88-vdW": 0.0, "RPBE": 0.0}, {"member": "Si3H8", "note": "In rev-vdW-DF2 at 200 to 400 °C a dose converts or removes nearly all of the main solid in the one layer within reach, so with a deeper reach it might go on.", "rev-vdW-DF2": 0.0, "r²SCAN+rVV10": 0.0, "optB88-vdW": 0.0, "RPBE": 0.0}, {"member": "SiCl4 and then H2", "note": "Up to 400 °C the film is etched as MoCl4 in only some functionals (400 °C in RPBE), so that may be their error. Near or below the simulated amounts of Cl*, DFT's layers rebuild the face or react, so their saturation is unsure, and a real face may go on reacting.", "rev-vdW-DF2": 0.0, "r²SCAN+rVV10": 0.0, "optB88-vdW": 0.0, "RPBE": 0.0}, {"member": "SiH2Cl2", "note": "MoCl4 leaves as fast as its vapour pressure in the model allows at 50 to 75 °C in optB88-vdW. That rate is an upper bound, and the pressure can be several powers of ten off, so any etching, onset or end of growth there is unsure. In rev-vdW-DF2 at 225 to 400 °C a dose converts or removes nearly all of the main solid in the one layer within reach, so with a deeper reach it might go on.", "rev-vdW-DF2": 0.0, "r²SCAN+rVV10": 0.0, "optB88-vdW": 0.0, "RPBE": 0.0}, {"member": "SiH2I2", "note": "MoCl4 leaves as fast as its vapour pressure in the model allows at 50 to 75 °C in optB88-vdW. That rate is an upper bound, and the pressure can be several powers of ten off, so any etching, onset or end of growth there is unsure. In rev-vdW-DF2 at 200 to 400 °C a dose converts or removes nearly all of the main solid in the one layer within reach, so with a deeper reach it might go on.", "rev-vdW-DF2": 0.0, "r²SCAN+rVV10": 0.0, "optB88-vdW": 0.0, "RPBE": 0.0}, {"member": "SiH3CH3", "note": "MoCl4 leaves as fast as its vapour pressure in the model allows at 50 to 75 °C in optB88-vdW. That rate is an upper bound, and the pressure can be several powers of ten off, so any etching, onset or end of growth there is unsure. In rev-vdW-DF2 at 200 to 400 °C a dose converts or removes nearly all of the main solid in the one layer within reach, so with a deeper reach it might go on.", "rev-vdW-DF2": 0.0, "r²SCAN+rVV10": 0.0, "optB88-vdW": 0.0, "RPBE": 0.0}, {"member": "SiH3Cl", "note": "MoCl4 leaves as fast as its vapour pressure in the model allows at 50 to 75 °C in optB88-vdW. That rate is an upper bound, and the pressure can be several powers of ten off, so any etching, onset or end of growth there is unsure. In rev-vdW-DF2 at 200 to 400 °C a dose converts or removes nearly all of the main solid in the one layer within reach, so with a deeper reach it might go on.", "rev-vdW-DF2": 0.0, "r²SCAN+rVV10": 0.0, "optB88-vdW": 0.0, "RPBE": 0.0}, {"member": "SiH3N(CH3)2", "note": "In rev-vdW-DF2 at 300 to 400 °C a dose converts or removes nearly all of the main solid in the one layer within reach, so with a deeper reach it might go on.", "rev-vdW-DF2": 0.0, "r²SCAN+rVV10": 0.0, "optB88-vdW": 0.0, "RPBE": 0.0}, {"member": "SiH4", "note": "MoCl4 leaves as fast as its vapour pressure in the model allows at 50 to 75 °C in optB88-vdW. That rate is an upper bound, and the pressure can be several powers of ten off, so any etching, onset or end of growth there is unsure. In rev-vdW-DF2 at 200 to 400 °C a dose converts or removes nearly all of the main solid in the one layer within reach, so with a deeper reach it might go on.", "rev-vdW-DF2": 0.0, "r²SCAN+rVV10": 0.0, "optB88-vdW": 0.0, "RPBE": 0.0}, {"member": "SiH4 and then H2", "note": "MoCl4 leaves as fast as its vapour pressure in the model allows at 50 to 75 °C in optB88-vdW. That rate is an upper bound, and the pressure can be several powers of ten off, so any etching, onset or end of growth there is unsure. In rev-vdW-DF2 at 200 to 400 °C a dose converts or removes nearly all of the main solid in the one layer within reach, so with a deeper reach it might go on.", "rev-vdW-DF2": 0.0, "r²SCAN+rVV10": 0.0, "optB88-vdW": 0.0, "RPBE": 0.0}, {"member": "SiHCl3 and then H2", "note": "Up to 400 °C the film is etched as MoCl4 in only some functionals (400 °C in RPBE), so that may be their error. Near or below the simulated amounts of Cl*, DFT's layers rebuild the face or react, so their saturation is unsure, and a real face may go on reacting.", "rev-vdW-DF2": 0.0, "r²SCAN+rVV10": 0.0, "optB88-vdW": 0.0, "RPBE": 0.0}], "agreement": {"margin": 25.0, "all methods but RPBE": {"on_each_member's_sign": {"agree": 0, "disagree": 0, "too_close_to_tell": 12}, "on_each_pair's_order": {"agree": 0, "disagree": 0, "too_close_to_tell": 66}}, "all methods": {"on_each_member's_sign": {"agree": 0, "disagree": 0, "too_close_to_tell": 12}, "on_each_pair's_order": {"agree": 0, "disagree": 0, "too_close_to_tell": 66}}, "r²SCAN+rVV10 against rev-vdW-DF2": {"on_each_member's_sign": {"agree": 0, "disagree": 0, "too_close_to_tell": 12}, "on_each_pair's_order": {"agree": 0, "disagree": 0, "too_close_to_tell": 66}, "mean_difference": 0.0, "mean_absolute_difference_as_percent_of_the_mean_size": null, "mean_absolute_difference_in_changes_between_members_as_percent_of_their_mean_size": null}, "optB88-vdW against rev-vdW-DF2": {"on_each_member's_sign": {"agree": 0, "disagree": 0, "too_close_to_tell": 12}, "on_each_pair's_order": {"agree": 0, "disagree": 0, "too_close_to_tell": 66}, "mean_difference": 0.0, "mean_absolute_difference_as_percent_of_the_mean_size": null, "mean_absolute_difference_in_changes_between_members_as_percent_of_their_mean_size": null}, "RPBE against rev-vdW-DF2": {"on_each_member's_sign": {"agree": 0, "disagree": 0, "too_close_to_tell": 12}, "on_each_pair's_order": {"agree": 0, "disagree": 0, "too_close_to_tell": 66}, "mean_difference": 0.0, "mean_absolute_difference_as_percent_of_the_mean_size": null, "mean_absolute_difference_in_changes_between_members_as_percent_of_their_mean_size": null}}}]}